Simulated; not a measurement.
{"subject": "Diffusion of the Sc vacancy along the coincidence interface of Al3Sc(111) with Ta-terminated WC-type TaN(0001)", "series": ["Vacancies, alone or with a guest, diffusing along the coincidence interface of Al3Sc(111) with Ta-terminated WC-type TaN(0001), in which the moving element changes", "Diffusion of the Sc vacancy along interfaces of Al3Sc (L12), in which the liner or cap changes"], "method": "Plane-wave PAW r²SCAN, at a cutoff of 510 eV, with no spin–orbit coupling, zero-point energy, tunnelling or entropy. The periodic cell has 156 sites and one defect, 10.0 Å from its images. Its size is fixed, as are the atoms at its second interface, 14.3 Å away through the Al3Sc and 11.1 Å on the other side. The perfect crystal's cell has 108 sites, and meshes that are about as dense. A learned potential proposed the defect's forms and the hops between them, some of several atoms at once, from 4.5 Å into the Al3Sc, where heights are negative, to 1.0 Å beyond the interface. An optimiser of ours then relaxed on r²SCAN's forces the forms that might be lowest, and the forms and saddles of the lowest routes, aiming at 0.03 eV/Å, on 4 k-points and with a Gaussian smearing of 0.25 eV. Those runs had no spin. Hops in which atoms pass from site to site in a ring round the cell, or that take an antisite about half its width from the rest of the defect, were left out. Each relaxed hop was traced from end to end, in steps that move no atom by more than about 1 Å, so a short one may have no points but its ends and its top. No frequencies were calculated. Each energy is a single point on 27 k-points, with a search for lower electronic states, extrapolated from a smearing of 0.15 eV. There the program solves a few k-points and interpolates to the rest, and the search's trials take a coarser mesh. The other methods are such single points on r²SCAN's deciding structures, on 27 k-points, scaled to their own volume of Al3Sc: PBEsol (480 eV, lengths × 0.9961) and RPBE (480 eV, lengths × 1.0128). Lengths, charges and moments are r²SCAN's. A route is a chain of hops that carries the defect on without end, at least partly along the named direction, and its migration barrier is its highest point over that defect's lowest form. Either element could hop into the vacancy, making antisites near it (up to three in the search's starts), so the defect is any such group that lacks one Sc atom, and it travels whole. Routes that need a second vacancy are left out. The clean interface has the crystal's composition, and a strongly bound defect may mean that a real one doesn't. Each migration barrier counts from the lowest state in its own cell, so where the interface binds the mover it can have a higher one than the crystal and still carry more.", "known_errors": "In random cases without a gap, a second search, twice as hard and on another potential, changed the easiest direction's value by 0.03 eV on average (2% of the mean value), and by over 0.1 eV in 4 of 32, and the other direction's by 0.02 eV on average (1% of the mean value), and by over 0.1 eV in 3 of 32. In tests, mostly of metals' grain boundaries, a new search in a cell of about twice the area changed the easiest direction's value by 0.15 eV on average (8% of the mean value), and by over 0.1 eV in 7 of 12, and the other direction's by 0.13 eV on average (6% of the mean value), and by over 0.1 eV in 3 of 11. One ordered boundary or interface at 0 K isn't a real one, which is more disordered and has many routes. ", "lab_check": "This sort missed its lab check, of activation energies along wires' interfaces. Differences between liners or caps were off by 0.39 eV, or 128% of their measured size. Real liners and caps are often amorphous, and ours are crystals.", "clean_interface": {"method": "r²SCAN", "surface_cells_of_wire_and_partner": [1, 4], "angle_between_their_shortest_lattice_vectors_deg": 0.0, "wire_strain_percent": 0, "partner_principal_strains_percent": [-1.6, -1.6], "wire_thickness_A": 14.3, "partner_thickness_A": 11.1, "wire_atoms_in_a_full_layer": 12, "wire_atoms_added_at_the_interface": 0, "wires_outer_layers": [{"atoms": 12, "spacing_from_the_partners_first_layer_A": 2.37}], "pairs_across_the_interface": {"Al-N": {"shortest_A": 3.78}, "Al-Ta": {"shortest_A": 2.82, "within_3.49_A": {"pairs_per_nm2": 31.1, "mean_A": 2.85}}, "Sc-N": {"shortest_A": 4.02}, "Sc-Ta": {"shortest_A": 3.06, "within_4.08_A": {"pairs_per_nm2": 10.4, "mean_A": 3.06}}}, "work_of_separation_J_m2": 4.36, "work_of_parting_one_layer_within_the_wire_J_m2": 2.73, "found_by": "learned potentials' searches over translations and the number of the wire's formula units, with the lowest forms relaxed in r²SCAN. The orientation and termination were chosen, and the interface was kept sharp."}, "in_the_perfect_crystal": [{"defect": "the Sc vacancy", "searched": {"PET-MAD": {"starts": 95, "forms": 62, "paths": 66}, "r²SCAN": {"forms": 9, "paths": 3}}, "forms": [{"form": "A", "emptiest_Sc_site_before_it_was_emptied": {"neighbours_A": {"Al": [2.89, 2.89, 2.89, 2.89, 2.89, 2.89, 2.89, 2.89, 2.89, 2.89, 2.89, 2.89]}, "next_atom_beyond_those_A": 4.09, "Voronoi_volume_A3": 17.1}, "nearest_atom_to_that_site_now_A": 2.82, "over_the_lowest_form_eV": {"r²SCAN": 0.0}}, {"form": "B", "antisites": ["Al on Sc, 2.9 Å from the empty site"], "element_of_the_empty_site": "Al", "emptiest_Al_site_before_it_was_emptied": {"neighbours_A": {"Al": [2.89, 2.89, 2.89, 2.89, 2.89, 2.89, 2.89, 2.89], "Sc": [2.89, 2.89, 2.89, 2.89]}, "next_atom_beyond_those_A": 4.09, "Voronoi_volume_A3": 17.1}, "nearest_atom_to_that_site_now_A": 2.63, "over_the_lowest_form_eV": {"r²SCAN": 1.62}}, {"form": "C", "antisites": ["Al on Sc, 5.0 Å from the empty site"], "element_of_the_empty_site": "Al", "emptiest_Al_site_before_it_was_emptied": {"neighbours_A": {"Al": [2.89, 2.89, 2.89, 2.89, 2.89, 2.89, 2.89, 2.89], "Sc": [2.89, 2.89, 2.89, 2.89]}, "next_atom_beyond_those_A": 4.09, "Voronoi_volume_A3": 17.1}, "nearest_atom_to_that_site_now_A": 2.86, "over_the_lowest_form_eV": {"r²SCAN": 1.8}}, {"form": "D", "antisites": ["Al on Sc, 4.1 Å from the empty site", "Sc on Al, 2.9 Å from the empty site"], "element_of_the_empty_site": "Sc", "emptiest_Sc_site_before_it_was_emptied": {"neighbours_A": {"Al": [2.89, 2.89, 2.89, 2.89, 2.89, 2.89, 2.89, 2.89, 2.89, 2.89, 2.89, 2.89]}, "next_atom_beyond_those_A": 4.09, "Voronoi_volume_A3": 17.1}, "nearest_atom_to_that_site_now_A": 2.64, "over_the_lowest_form_eV": {"r²SCAN": 2.86}}, {"form": "E", "antisites": ["Al on Sc, 4.1 Å from the empty site", "Sc on Al, 5.0 Å from the empty site"], "element_of_the_empty_site": "Sc", "emptiest_Sc_site_before_it_was_emptied": {"neighbours_A": {"Al": [2.89, 2.89, 2.89, 2.89, 2.89, 2.89, 2.89, 2.89, 2.89, 2.89, 2.89, 2.89]}, "next_atom_beyond_those_A": 4.09, "Voronoi_volume_A3": 17.1}, "nearest_atom_to_that_site_now_A": 2.8, "over_the_lowest_form_eV": {"r²SCAN": 2.98}}, {"form": "F", "antisites": ["Al on Sc, 5.8 Å from the empty site", "Sc on Al, 2.9 Å from the empty site"], "element_of_the_empty_site": "Sc", "emptiest_Sc_site_before_it_was_emptied": {"neighbours_A": {"Al": [2.89, 2.89, 2.89, 2.89, 2.89, 2.89, 2.89, 2.89, 2.89, 2.89, 2.89, 2.89]}, "next_atom_beyond_those_A": 4.09, "Voronoi_volume_A3": 17.1}, "nearest_atom_to_that_site_now_A": 2.76, "over_the_lowest_form_eV": {"r²SCAN": 3.02}}, {"form": "G", "antisites": ["Al on Sc, 5.8 Å from the empty site", "Sc on Al, 5.0 Å from the empty site"], "element_of_the_empty_site": "Sc", "emptiest_Sc_site_before_it_was_emptied": {"neighbours_A": {"Al": [2.89, 2.89, 2.89, 2.89, 2.89, 2.89, 2.89, 2.89, 2.89, 2.89, 2.89, 2.89]}, "next_atom_beyond_those_A": 4.09, "Voronoi_volume_A3": 17.1}, "nearest_atom_to_that_site_now_A": 2.8, "over_the_lowest_form_eV": {"r²SCAN": 3.03}}, {"form": "H", "antisites": ["Al on Sc, 4.1 Å from the empty site", "Sc on Al, 2.9 Å from the empty site"], "element_of_the_empty_site": "Sc", "emptiest_Sc_site_before_it_was_emptied": {"neighbours_A": {"Al": [2.89, 2.89, 2.89, 2.89, 2.89, 2.89, 2.89, 2.89, 2.89, 2.89, 2.89, 2.89]}, "next_atom_beyond_those_A": 4.09, "Voronoi_volume_A3": 17.1}, "nearest_atom_to_that_site_now_A": 2.55, "over_the_lowest_form_eV": {"r²SCAN": 3.15}}, {"form": "I", "antisites": ["Al on Sc, 2.9 Å from the empty site", "Al on Sc, 2.9 Å from the empty site", "Sc on Al, 4.1 Å from the empty site"], "element_of_the_empty_site": "Al", "emptiest_Al_site_before_it_was_emptied": {"neighbours_A": {"Al": [2.89, 2.89, 2.89, 2.89, 2.89, 2.89, 2.89, 2.89], "Sc": [2.89, 2.89, 2.89, 2.89]}, "next_atom_beyond_those_A": 4.09, "Voronoi_volume_A3": 17.1}, "nearest_atom_to_that_site_now_A": 2.54, "over_the_lowest_form_eV": {"r²SCAN": 3.81}}], "main_hops": [{"hop": 1, "between_forms": ["A", "B"], "atoms_that_move_A": [["Al", 2.56]], "Al_at_the_top": {"neighbours_A": {"Al": [2.62, 2.62, 2.62, 2.62, 2.92, 2.92]}, "next_atom_beyond_those_A": 3.34, "Voronoi_volume_A3": 20.1}, "top_over_its_two_ends_eV": {"r²SCAN": [1.69, 0.07]}, "top_over_the_lowest_form_eV": {"r²SCAN": 1.69}}, {"hop": 2, "between_forms": ["D", "B"], "atoms_that_move_A": [["Sc", 2.65]], "Sc_at_the_top": {"neighbours_A": {"Al": [2.69, 2.69, 2.72, 2.72, 2.99, 3.11, 3.22], "Sc": [3.3]}, "next_atom_beyond_those_A": 3.64, "Voronoi_volume_A3": 21.7, "Bader_charge_e": 1.27}, "top_over_its_two_ends_eV": {"r²SCAN": [0.47, 1.71]}, "top_over_the_lowest_form_eV": {"r²SCAN": 3.33}}, {"hop": 3, "between_forms": ["I", "D"], "atoms_that_move_A": [["Al", 2.39]], "Al_at_the_top": {"neighbours_A": {"Al": [2.61, 2.62, 2.64, 2.64, 2.93, 3.19], "Sc": [2.89]}, "next_atom_beyond_those_A": 3.32, "Voronoi_volume_A3": 20.2}, "top_over_its_two_ends_eV": {"r²SCAN": [0.07, 1.02]}, "top_over_the_lowest_form_eV": {"r²SCAN": 3.88}}], "lowest_route_in_any_direction": {"hops_in_a_repeat": 6, "repeat_A": 4.09, "highest_hop": 3, "migration_barrier_eV": {"r²SCAN": 3.88, "PBEsol": 3.52, "RPBE": 3.23}}}], "at_the_interface": [{"defect": "the Sc vacancy", "searched": {"PET-MAD": {"starts": 786, "forms": 258, "paths": 1067}, "r²SCAN": {"forms": 25, "paths": 13, "further_tops_looked_at": 21}}, "forms": [{"form": "A", "emptiest_Sc_site_before_it_was_emptied": {"height_A": -3.6, "neighbours_A": {"Al": [2.89, 2.89, 2.89, 2.89, 2.89, 2.89, 2.92, 2.92, 2.92, 2.97, 2.97, 2.97]}, "next_atom_beyond_those_A": 4.02, "Voronoi_volume_A3": 17.5}, "nearest_atom_to_that_site_now_A": 2.8, "over_the_lowest_form_eV": {"r²SCAN": 0.0}}, {"form": "B", "emptiest_Sc_site_before_it_was_emptied": {"height_A": -1.36, "neighbours_A": {"Al": [2.84, 2.84, 2.84, 2.9, 2.9, 2.9, 2.9, 2.9, 2.9], "Ta": [3.06, 3.06, 3.06]}, "next_atom_beyond_those_A": 4.02, "Voronoi_volume_A3": 17.6}, "nearest_atom_to_that_site_now_A": 2.74, "over_the_lowest_form_eV": {"r²SCAN": 0.46}}, {"form": "C", "antisites": ["Al on Sc, 2.8 Å from the empty site"], "element_of_the_empty_site": "Al", "emptiest_Al_site_before_it_was_emptied": {"height_A": -3.64, "neighbours_A": {"Sc": [2.84, 2.88, 2.89, 2.89], "Al": [2.86, 2.86, 2.89, 2.89, 2.92, 2.92, 3.02, 3.02]}, "next_atom_beyond_those_A": 4.08, "Voronoi_volume_A3": 17.3}, "nearest_atom_to_that_site_now_A": 2.78, "over_the_lowest_form_eV": {"r²SCAN": 0.56}}, {"form": "D", "antisites": ["Al on Sc, 2.8 Å from the empty site"], "element_of_the_empty_site": "Al", "emptiest_Al_site_before_it_was_emptied": {"height_A": -3.64, "neighbours_A": {"Sc": [2.84, 2.88, 2.89, 2.89], "Al": [2.86, 2.86, 2.89, 2.89, 2.92, 2.92, 3.02, 3.02]}, "next_atom_beyond_those_A": 4.08, "Voronoi_volume_A3": 17.3}, "nearest_atom_to_that_site_now_A": 2.78, "over_the_lowest_form_eV": {"r²SCAN": 0.57}}, {"form": "E", "antisites": ["Al on Sc, 5.0 Å from the empty site"], "element_of_the_empty_site": "Al", "emptiest_Al_site_before_it_was_emptied": {"height_A": -3.64, "neighbours_A": {"Sc": [2.84, 2.88, 2.89, 2.89], "Al": [2.86, 2.86, 2.89, 2.89, 2.92, 2.92, 3.02, 3.02]}, "next_atom_beyond_those_A": 4.08, "Voronoi_volume_A3": 17.3}, "nearest_atom_to_that_site_now_A": 2.78, "over_the_lowest_form_eV": {"r²SCAN": 0.8}}, {"form": "F", "antisites": ["Al on Sc, 2.9 Å from the empty site"], "element_of_the_empty_site": "Al", "emptiest_Al_site_before_it_was_emptied": {"height_A": -1.13, "neighbours_A": {"Ta": [2.82, 2.86, 2.86], "Al": [2.83, 2.83, 2.95, 2.95, 3.02, 3.02], "Sc": [2.9, 2.9, 2.97]}, "next_atom_beyond_those_A": 3.78, "Voronoi_volume_A3": 17.4}, "nearest_atom_to_that_site_now_A": 2.8, "over_the_lowest_form_eV": {"r²SCAN": 1.63}}, {"form": "G", "antisites": ["Al on Sc, 2.8 Å from the empty site", "Al on Sc, 5.0 Å from the empty site", "Sc on Al, 4.2 Å from the empty site"], "element_of_the_empty_site": "Al", "emptiest_Al_site_before_it_was_emptied": {"height_A": -3.64, "neighbours_A": {"Sc": [2.84, 2.88, 2.89, 2.89], "Al": [2.86, 2.86, 2.89, 2.89, 2.92, 2.92, 3.02, 3.02]}, "next_atom_beyond_those_A": 4.08, "Voronoi_volume_A3": 17.3}, "nearest_atom_to_that_site_now_A": 2.81, "over_the_lowest_form_eV": {"r²SCAN": 2.32}}, {"form": "H", "antisites": ["Al on Sc, 5.8 Å from the empty site", "Sc on Al, 5.0 Å from the empty site"], "element_of_the_empty_site": "Sc", "emptiest_Sc_site_before_it_was_emptied": {"height_A": -1.36, "neighbours_A": {"Al": [2.84, 2.84, 2.84, 2.9, 2.9, 2.9, 2.9, 2.9, 2.9], "Ta": [3.06, 3.06, 3.06]}, "next_atom_beyond_those_A": 4.02, "Voronoi_volume_A3": 17.6}, "nearest_atom_to_that_site_now_A": 2.73, "over_the_lowest_form_eV": {"r²SCAN": 2.36}}, {"form": "I", "antisites": ["Al on Sc, 2.8 Å from the empty site", "Al on Sc, 5.0 Å from the empty site", "Sc on Al, 3.0 Å from the empty site"], "element_of_the_empty_site": "Al", "emptiest_Al_site_before_it_was_emptied": {"height_A": -3.64, "neighbours_A": {"Sc": [2.84, 2.88, 2.89, 2.89], "Al": [2.86, 2.86, 2.89, 2.89, 2.92, 2.92, 3.02, 3.02]}, "next_atom_beyond_those_A": 4.08, "Voronoi_volume_A3": 17.3}, "nearest_atom_to_that_site_now_A": 2.69, "over_the_lowest_form_eV": {"r²SCAN": 2.36}}, {"form": "J", "antisites": ["Al on Sc, 5.8 Å from the empty site", "Sc on Al, 2.9 Å from the empty site"], "element_of_the_empty_site": "Sc", "emptiest_Sc_site_before_it_was_emptied": {"height_A": -1.36, "neighbours_A": {"Al": [2.84, 2.84, 2.84, 2.9, 2.9, 2.9, 2.9, 2.9, 2.9], "Ta": [3.06, 3.06, 3.06]}, "next_atom_beyond_those_A": 4.02, "Voronoi_volume_A3": 17.6}, "nearest_atom_to_that_site_now_A": 2.67, "over_the_lowest_form_eV": {"r²SCAN": 2.47}}, {"form": "K", "antisites": ["Al on Sc, 5.0 Å from the empty site", "Al on Sc, 5.0 Å from the empty site", "Sc on Al, 4.2 Å from the empty site"], "element_of_the_empty_site": "Al", "emptiest_Al_site_before_it_was_emptied": {"height_A": -3.64, "neighbours_A": {"Sc": [2.84, 2.88, 2.89, 2.89], "Al": [2.86, 2.86, 2.89, 2.89, 2.92, 2.92, 3.02, 3.02]}, "next_atom_beyond_those_A": 4.08, "Voronoi_volume_A3": 17.3}, "nearest_atom_to_that_site_now_A": 2.76, "over_the_lowest_form_eV": {"r²SCAN": 2.55}}], "main_hops": [{"hop": 1, "between_forms": ["G", "I"], "atoms_that_move_A": [["Al", 2.87]], "Al_at_the_top": {"height_A": -3.68, "neighbours_A": {"Al": [2.6, 2.64, 2.73], "Sc": [2.78]}, "next_atom_beyond_those_A": 3.08, "Voronoi_volume_A3": 22.0}, "top_over_its_two_ends_eV": {"r²SCAN": [0.66, 0.62]}, "top_over_the_lowest_form_eV": {"r²SCAN": 2.98}}, {"hop": 2, "between_forms": ["F", "J"], "atoms_that_move_A": [["Sc", 2.75]], "Sc_at_the_top": {"height_A": -1.28, "neighbours_A": {"Al": [2.65, 2.7, 2.75], "Ta": [2.75]}, "next_atom_beyond_those_A": 3.15, "Voronoi_volume_A3": 22.4}, "top_over_its_two_ends_eV": {"r²SCAN": [1.43, 0.59]}, "top_over_the_lowest_form_eV": {"r²SCAN": 3.07}}, {"hop": 3, "between_forms": ["J", "G"], "atoms_that_move_A": [["Al", 2.76]], "Al_at_the_top": {"height_A": -2.39, "neighbours_A": {"Al": [2.63, 2.65, 2.66, 2.67, 3.17], "Sc": [3.12, 3.13, 3.2]}, "next_atom_beyond_those_A": 3.75, "Voronoi_volume_A3": 21.8}, "top_over_its_two_ends_eV": {"r²SCAN": [0.71, 0.86]}, "top_over_the_lowest_form_eV": {"r²SCAN": 3.19}}, {"hop": 4, "between_forms": ["I", "K"], "atoms_that_move_A": [["Al", 2.75]], "Al_at_the_top": {"height_A": -3.4, "neighbours_A": {"Al": [2.56, 2.61], "Sc": [2.78, 2.79, 2.91]}, "next_atom_beyond_those_A": 3.24, "Voronoi_volume_A3": 22.2}, "top_over_its_two_ends_eV": {"r²SCAN": [1.02, 0.83]}, "top_over_the_lowest_form_eV": {"r²SCAN": 3.38}}], "lowest_route_along_[10-1]": {"hops_in_a_repeat": 10, "repeat_A": {"[10-1]": 2.89, "[-12-1]": 5.01}, "highest_hop": 4, "migration_barrier_eV": {"r²SCAN": 3.38, "PBEsol": 3.21, "RPBE": 3.03}}, "lowest_route_along_[-12-1]": {"hops_in_a_repeat": 10, "repeat_A": {"[10-1]": 2.89, "[-12-1]": 5.01}, "highest_hop": 4, "migration_barrier_eV": {"r²SCAN": 3.38, "PBEsol": 3.21, "RPBE": 3.03}}}], "result": {"in the perfect crystal": {"migration_barrier_eV": {"r²SCAN": 3.88, "PBEsol": 3.52, "RPBE": 3.23}}, "along [10-1]": {"migration_barrier_eV": {"r²SCAN": 3.38, "PBEsol": 3.21, "RPBE": 3.03}}, "along [-12-1]": {"migration_barrier_eV": {"r²SCAN": 3.38, "PBEsol": 3.21, "RPBE": 3.03}}, "segregation_energy_eV_negative_if_bound": {"r²SCAN": 0.24, "PBEsol": 0.2, "RPBE": 0.25}, "easiest_top_over_the_lowest_state_in_the_perfect_crystal_eV": {"r²SCAN": 3.62, "PBEsol": 3.41, "RPBE": 3.28}, "easiest_direction_less_the_perfect_crystal_eV": {"r²SCAN": -0.49, "PBEsol": -0.31, "RPBE": -0.2}, "agreement": "The methods agree on the sign. In r²SCAN, PBEsol and RPBE the migration barrier is lower along the interface. They span 0.29 eV, or 59% of the largest.", "with_the_segregation_energy_counted": {"about": "That difference plus the segregation energy is the change in the activation energy of the flux that this defect carries, while it's dilute and in equilibrium with the perfect crystal. A strongly bound one soon fills its sites, and then gains less. Another defect may carry more.", "easiest_direction_less_the_perfect_crystal_eV": {"r²SCAN": -0.25, "PBEsol": -0.11, "RPBE": 0.05}, "agreement": "In r²SCAN and PBEsol that flux has a lower activation energy along the interface. In RPBE the difference is within 0.05 eV of zero. They span 0.30 eV, or 120% of the largest."}, "log10_rates": {"about": "The common logarithm of (kT/h) exp(−E/kT), per second, with that migration barrier as E. The prefactor is assumed, and entropies and correlation are left out, so it may be off by a few powers of ten. It's for a defect that is already there.", "at_100_C": {"easiest direction": {"r²SCAN": -32.8, "PBEsol": -30.5, "RPBE": -28.0, "spread": 4.8}, "perfect crystal": {"r²SCAN": -39.5, "PBEsol": -34.7, "RPBE": -30.7, "spread": 8.8}}, "at_400_C": {"easiest direction": {"r²SCAN": -12.2, "PBEsol": -10.9, "RPBE": -9.5, "spread": 2.7}, "perfect crystal": {"r²SCAN": -15.9, "PBEsol": -13.2, "RPBE": -11.0, "spread": 4.9}}}}, "structures": {"of": "the Sc vacancy, at the interface, relaxed in r²SCAN", "cell_A": [[8.6688, 5.0049, 0.0], [-8.6688, 5.0049, 0.0], [-2.8896, 1.6683, 25.4146]], "interface_at_z_A": 12.71, "symbols": "Al Al Al N N N N Ta Ta Ta Ta Al Al Al N N N N Ta Ta Ta Ta Al Al Al N N N N Ta Ta Ta Ta Sc Sc Sc Al Al Al Al Al Al Al Al Al Al Al Al Al Al Al Ta Ta Ta Ta N N N N Ta Ta Ta Ta N N N N Ta Ta Ta Ta Al Al Al Al Al Al Al Al Al Al Al Al Al Al Al Ta Ta Ta Ta N N N N Ta Ta Ta Ta N N N N Ta Ta Ta Ta Al Al Al Al Al Al Al Al Al Al Al Al Al Al Al Ta Ta Ta Ta N N N N Ta Ta Ta Ta N N N N Ta Ta Ta Ta Sc Sc Sc Sc Sc Sc Sc Sc Sc Sc Sc Sc Sc Sc", "lowest_form_A": [[-2.83, 4.97, 24.92], [-1.44, 2.57, 24.92], [-0.06, 4.97, 24.92], [1.45, 2.5, 21.14], [-2.9, 5.01, 21.14], [-1.44, 2.5, 21.14], [0.01, 5.01, 21.14], [-0.0, 3.34, 22.6], [-4.33, 5.84, 22.64], [-2.89, 3.34, 22.6], [-1.44, 5.84, 22.6], [-5.72, 9.98, 24.92], [-4.33, 7.58, 24.92], [-2.94, 9.98, 24.92], [-1.44, 7.51, 21.14], [-5.78, 10.02, 21.14], [-4.33, 7.5, 21.14], [-2.88, 10.02, 21.14], [-2.89, 8.35, 22.6], [-7.22, 10.85, 22.64], [-5.78, 8.35, 22.6], [-4.33, 10.84, 22.6], [0.06, 9.98, 24.92], [1.45, 7.58, 24.92], [2.84, 9.98, 24.92], [4.34, 7.51, 21.14], [-0.0, 10.02, 21.14], [1.45, 7.5, 21.14], [2.9, 10.02, 21.14], [2.89, 8.35, 22.6], [-1.44, 10.85, 22.64], [0.0, 8.35, 22.6], [1.45, 10.84, 22.6], [1.45, 2.5, 25.11], [-1.44, 7.51, 25.11], [4.34, 7.51, 25.11], [2.87, 1.68, 1.99], [1.45, 4.15, 1.99], [0.02, 1.68, 1.99], [-2.89, 5.01, 4.38], [-1.44, 2.51, 4.37], [0.0, 5.01, 4.38], [-0.04, 3.36, 6.78], [1.44, 0.84, 6.73], [2.88, 3.35, 6.73], [2.92, 1.66, 9.08], [1.37, 4.19, 9.08], [-0.04, 1.74, 9.08], [-2.86, 5.0, 11.54], [-1.44, 2.54, 11.54], [-0.02, 5.0, 11.54], [-0.0, 3.34, 13.89], [-4.34, 5.84, 13.83], [-2.88, 3.34, 13.89], [-1.44, 5.84, 13.89], [1.44, 2.51, 15.37], [-2.89, 5.01, 15.35], [-1.44, 2.5, 15.35], [0.01, 5.01, 15.35], [0.0, 3.34, 16.79], [-4.33, 5.84, 16.79], [-2.89, 3.34, 16.79], [-1.44, 5.84, 16.79], [1.45, 2.51, 18.25], [-2.89, 5.01, 18.25], [-1.44, 2.5, 18.25], [0.0, 5.01, 18.25], [0.0, 3.34, 19.7], [-4.33, 5.84, 19.7], [-2.89, 3.34, 19.7], [-1.44, 5.84, 19.7], [-0.02, 6.69, 1.99], [-1.44, 9.15, 1.99], [-2.87, 6.69, 1.99], [-5.77, 10.01, 4.36], [-4.33, 7.52, 4.36], [-2.89, 10.01, 4.36], [-2.89, 8.33, 6.73], [-1.44, 5.8, 6.78], [0.0, 8.33, 6.73], [-0.02, 6.6, 9.08], [-1.44, 9.22, 9.09], [-2.86, 6.6, 9.08], [-5.75, 9.99, 11.58], [-4.32, 7.54, 11.58], [-2.92, 10.01, 11.58], [-2.89, 8.34, 13.91], [-7.22, 10.85, 13.83], [-5.78, 8.35, 13.91], [-4.33, 10.85, 13.91], [-1.44, 7.51, 15.37], [-5.78, 10.02, 15.36], [-4.33, 7.51, 15.36], [-2.88, 10.02, 15.36], [-2.89, 8.34, 16.8], [-7.22, 10.85, 16.79], [-5.78, 8.35, 16.8], [-4.33, 10.85, 16.8], [-1.44, 7.51, 18.25], [-5.78, 10.02, 18.25], [-4.33, 7.51, 18.25], [-2.88, 10.02, 18.25], [-2.89, 8.35, 19.7], [-7.22, 10.85, 19.7], [-5.78, 8.35, 19.7], [-4.33, 10.85, 19.7], [5.76, 6.69, 1.99], [4.34, 9.16, 1.99], [2.91, 6.69, 1.99], [0.01, 10.01, 4.36], [1.44, 7.52, 4.36], [2.89, 10.01, 4.36], [2.9, 8.35, 6.73], [4.35, 5.85, 6.73], [5.82, 8.37, 6.78], [5.83, 6.74, 9.08], [4.42, 9.2, 9.08], [2.86, 6.66, 9.08], [0.03, 10.01, 11.58], [1.44, 7.54, 11.58], [2.87, 9.99, 11.58], [2.89, 8.35, 13.91], [-1.44, 10.84, 13.83], [0.0, 8.34, 13.91], [1.44, 10.85, 13.91], [4.34, 7.51, 15.37], [-0.0, 10.02, 15.36], [1.45, 7.51, 15.36], [2.89, 10.02, 15.36], [2.89, 8.35, 16.8], [-1.44, 10.85, 16.79], [0.0, 8.34, 16.8], [1.45, 10.85, 16.8], [4.34, 7.51, 18.25], [-0.0, 10.02, 18.25], [1.45, 7.51, 18.25], [2.89, 10.02, 18.25], [2.89, 8.35, 19.7], [-1.44, 10.85, 19.7], [0.0, 8.35, 19.7], [1.45, 10.85, 19.7], [-1.44, 4.17, 1.98], [1.45, 2.5, 4.34], [4.32, 0.85, 6.72], [1.47, 2.49, 11.36], [-4.33, 9.18, 1.96], [-1.44, 7.51, 4.34], [1.46, 5.85, 6.72], [-4.33, 9.18, 9.11], [-1.44, 7.54, 11.36], [1.45, 9.18, 1.96], [4.34, 7.51, 4.34], [7.23, 5.83, 6.72], [1.45, 9.18, 9.11], [4.31, 7.5, 11.36]], "top_of_the_easiest_route_A": [[-2.83, 4.97, 24.92], [-1.44, 2.57, 24.92], [-0.06, 4.97, 24.92], [1.45, 2.5, 21.14], [-2.9, 5.01, 21.14], [-1.44, 2.5, 21.14], [0.01, 5.01, 21.14], [-0.0, 3.34, 22.6], [-4.33, 5.84, 22.64], [-2.89, 3.34, 22.6], [-1.44, 5.84, 22.6], [-5.72, 9.98, 24.92], [-4.33, 7.58, 24.92], [-2.94, 9.98, 24.92], [-1.44, 7.51, 21.14], [-5.78, 10.02, 21.14], [-4.33, 7.5, 21.14], [-2.88, 10.02, 21.14], [-2.89, 8.35, 22.6], [-7.22, 10.85, 22.64], [-5.78, 8.35, 22.6], [-4.33, 10.84, 22.6], [0.06, 9.98, 24.92], [1.45, 7.58, 24.92], [2.84, 9.98, 24.92], [4.34, 7.51, 21.14], [-0.0, 10.02, 21.14], [1.45, 7.5, 21.14], [2.9, 10.02, 21.14], [2.89, 8.35, 22.6], [-1.44, 10.85, 22.64], [0.0, 8.35, 22.6], [1.45, 10.84, 22.6], [1.45, 2.5, 25.11], [-1.44, 7.51, 25.11], [4.34, 7.51, 25.11], [2.87, 1.7, 1.99], [1.44, 4.17, 1.99], [0.02, 1.69, 1.98], [-2.89, 5.02, 4.37], [-1.45, 2.54, 4.32], [-0.01, 5.04, 4.35], [-0.04, 3.38, 6.73], [1.44, 0.85, 6.7], [2.86, 3.36, 6.74], [2.86, 1.65, 9.15], [1.36, 4.21, 9.15], [0.14, 1.79, 9.04], [-2.86, 4.99, 11.57], [-1.38, 2.56, 11.6], [-0.01, 5.0, 11.58], [0.02, 3.32, 13.89], [-4.32, 5.83, 13.86], [-2.89, 3.34, 13.91], [-1.43, 5.83, 13.9], [1.45, 2.5, 15.37], [-2.88, 5.01, 15.36], [-1.44, 2.51, 15.36], [0.01, 5.0, 15.36], [0.0, 3.34, 16.8], [-4.33, 5.84, 16.8], [-2.89, 3.34, 16.8], [-1.44, 5.84, 16.8], [1.45, 2.5, 18.25], [-2.89, 5.01, 18.25], [-1.44, 2.5, 18.25], [0.0, 5.01, 18.25], [0.0, 3.34, 19.7], [-4.33, 5.84, 19.71], [-2.89, 3.34, 19.7], [-1.44, 5.84, 19.7], [-0.02, 6.7, 1.99], [-1.45, 9.17, 1.99], [-2.88, 6.7, 2.0], [-5.78, 10.03, 4.37], [-4.35, 7.54, 4.37], [-2.91, 10.03, 4.36], [-2.88, 8.41, 6.83], [-1.46, 5.87, 6.74], [-0.03, 8.38, 6.71], [-0.06, 6.7, 9.15], [-1.45, 7.45, 11.58], [-2.9, 6.72, 9.16], [-5.8, 9.99, 11.59], [-4.33, 7.48, 11.58], [-2.97, 9.89, 11.66], [-2.87, 8.32, 13.9], [-7.21, 10.84, 13.86], [-5.76, 8.33, 13.92], [-4.34, 10.85, 13.91], [-1.44, 7.5, 15.37], [-5.78, 10.01, 15.36], [-4.33, 7.5, 15.36], [-2.89, 10.01, 15.36], [-2.89, 8.34, 16.8], [-7.22, 10.84, 16.8], [-5.78, 8.34, 16.8], [-4.33, 10.84, 16.8], [-1.44, 7.51, 18.25], [-5.78, 10.01, 18.25], [-4.33, 7.5, 18.25], [-2.88, 10.01, 18.25], [-2.89, 8.34, 19.7], [-7.22, 10.85, 19.71], [-5.78, 8.34, 19.7], [-4.33, 10.85, 19.7], [5.76, 6.7, 1.98], [4.33, 9.17, 2.0], [2.9, 6.7, 1.99], [0.01, 10.02, 4.32], [1.43, 7.54, 4.36], [2.88, 10.03, 4.35], [2.88, 8.37, 6.69], [4.34, 5.87, 6.77], [5.75, 8.36, 6.72], [6.72, 5.35, 9.31], [4.31, 9.24, 9.07], [2.82, 6.66, 9.09], [1.51, 2.53, 11.6], [1.43, 7.52, 11.56], [2.88, 9.99, 11.57], [2.88, 8.35, 13.87], [-1.48, 10.86, 13.88], [-0.0, 8.34, 13.9], [1.45, 10.85, 13.9], [4.33, 7.51, 15.36], [0.0, 10.01, 15.36], [1.45, 7.5, 15.36], [2.9, 10.01, 15.35], [2.89, 8.34, 16.79], [-1.44, 10.84, 16.8], [0.0, 8.34, 16.8], [1.45, 10.84, 16.8], [4.34, 7.51, 18.25], [0.0, 10.01, 18.25], [1.45, 7.51, 18.25], [2.89, 10.01, 18.25], [2.89, 8.34, 19.7], [-1.44, 10.85, 19.71], [0.0, 8.34, 19.7], [1.45, 10.84, 19.7], [-1.45, 4.19, 1.94], [1.43, 2.53, 4.35], [4.33, 0.88, 6.74], [-1.52, 4.16, 9.07], [-4.34, 9.19, 1.95], [-1.47, 7.54, 4.36], [1.43, 5.87, 6.74], [-4.47, 9.18, 9.12], [-0.0, 10.04, 11.45], [1.44, 9.19, 1.94], [4.33, 7.52, 4.35], [7.24, 5.89, 6.64], [1.46, 9.16, 9.0], [4.42, 7.44, 11.3]]}, "run_times": ["search for forms and paths on the learned potential PET-MAD (155 atoms): 5,619 s on 16 vCPUs (Intel Xeon).", "r²SCAN relaxations of forms, paths and saddles in the DFT code, 64 runs (107 to 155 atoms): 142 to 3,991 s each on 8 vCPUs (AMD EPYC, Intel Xeon).", "search for forms and paths on the learned potential PET-MAD, 14 runs (107 to 155 atoms): 3 to 1,172 s each on 8 vCPUs (AMD EPYC, Intel Xeon).", "r²SCAN single point, with a search for lower electronic states, in the DFT code, 15 runs (155 atoms): 859 to 2,497 s each on 16 vCPUs (AMD EPYC, Intel Xeon, Intel Xeon 6975P-C).", "PBEsol stresses of the perfect crystal, for its lattice, in the DFT code (4 atoms): 5 s on 16 vCPUs (AMD EPYC).", "PBEsol single point, with a search for lower electronic states, in the DFT code, 2 runs (155 atoms): 704 to 774 s each on 16 vCPUs (Intel Xeon).", "RPBE stresses of the perfect crystal, for its lattice, in the DFT code (4 atoms): 5 s on 16 vCPUs (AMD EPYC).", "RPBE single point, with a search for lower electronic states, in the DFT code, 2 runs (155 atoms): 639 to 862 s each on 16 vCPUs (AMD EPYC, Intel Xeon).", "r²SCAN single point, with a search for lower electronic states, in the DFT code (156 atoms): 46 s on one H100.", "PBEsol single point, with a search for lower electronic states, in the DFT code (156 atoms): 24 s on one H200.", "RPBE single point, with a search for lower electronic states, in the DFT code (156 atoms): 33 s on one H100.", "r²SCAN single point, with a search for lower electronic states, in the DFT code, 13 runs (107 to 108 atoms): 325 to 513 s each on 8 vCPUs (AMD EPYC, Intel Xeon).", "PBEsol single point, with a search for lower electronic states, in the DFT code, 3 runs (107 to 108 atoms): 115 to 128 s each on 8 vCPUs (AMD EPYC).", "RPBE single point, with a search for lower electronic states, in the DFT code, 3 runs (107 to 108 atoms): 98 to 244 s each on 8 vCPUs (AMD EPYC)."]}